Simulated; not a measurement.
{"material": "R-3m CdCN₂(01-12) on I4/mmm Ca₄As₂O(001)", "family": "junctions of semiconductors and insulators", "design": {"substrate": "Ca4As2O", "film": "CdCN2", "fit": 1}, "method": "One abrupt interface between two stoichiometric slabs in vacuum, at 0 K, with the film strained to the substrate. Indices are on the axes of each space group's standard setting. Each crystal was relaxed beforehand in r²SCAN+rVV10 in VASP. The learned potential PET-MAD ranked its faces and endings, and with D3 chose the arrangement, and but for magnetic metals and some other magnets set the film's thinning and inner displacements and each slab's far face, which DFT holds as they are. r²SCAN+rVV10 in our DFT code (PAW, 480 eV, dipole correction) relaxed up to 6 Å on each side of the interface, and the same atoms of each slab alone, for up to three pairs of endings. The values are those of the pair with the highest work of separation less the cost of its two cuts, which is the potential's less what the bare slabs gain in DFT. Band edges are those of the unstrained bulk crystals in HSE06, plus any spin–orbit shift from r²SCAN in VASP, lined up by the atoms' potentials in each slab's middle, and followed to the interface along any field there.", "check_against_measurements": {"summary": "The valence offsets were compared with published measurements on 103 pairs, whatever face was measured, and the conduction offsets on 40, many of them derived from measured gaps. They were 0.91 and 0.93 eV off (root mean square). Half of the valence offsets were within 0.38 eV, but 19 missed by over 1 eV, and the worst by 3.9 eV. Sorted afterwards, those with a face that is said to be made neutral by a partly filled plane, or with a warning of a field, did no better than predicting no change, and those with a gap of over 6 eV were about 1.2 eV off. The work and the dipole are unchecked. About a fifth of the library was added after this comparison: most of its magnets, ordered alloys and semimetals, every crystal of over 24 atoms, and those with Pr, Nd or a noble gas.", "properties": {"valence offset": {"bar": "missed, with a mean error in a change of 0.92 eV, against a bar of 0.35 and 1.76 for predicting no change", "least_change_taken_as_resolved": "0.95 eV"}, "conduction offset": {"bar": "missed, with a mean error in a change of 0.70 eV, against a bar of 0.35 and 1.42 for predicting no change", "least_change_taken_as_resolved": "0.95 eV"}}}, "known_limit": "Our DFT code often warns that a k-mesh, which is shifted off Γ, lacks the crystal's symmetry. For 107 bulk crystals with that warning, the HSE06 gaps were within 0.1 eV of VASP's. Its effect on the slabs is untested.", "warnings": ["Nothing tests how far the two crystals would react in time, or whether this interface could be grown. Other faces, endings or oxygen contents can give very different values."], "caution": "Some of these results are doubtful; see the notes after them.", "substrate": {"formula": "Ca4As2O", "space_group": "I4/mmm", "lattice_lengths_A": [4.53, 4.53, 15.358], "face": "(001)", "cells_in_the_ending": 1, "outer_planes_before_relaxing": "Ca, As at 0.5 Å, Ca₂O at 2.6 Å", "on_the_relaxed_bare_face": "each element's outermost atom lies at a depth of 0.0 Å for Ca, 0.4 Å for As and 2.5 Å for O", "hse06_gap_eV": 1.86, "r2scan_rvv10_gap_without_spin_orbit_coupling_eV": 1.55, "spin_orbit_coupling_included": true, "bare_ionisation_energy_eV": 3.91, "bare_electron_affinity_eV": 2.05}, "film": {"formula": "CdCN2", "space_group": "R-3m", "lattice_lengths_A": [3.533, 3.533, 14.586], "face": "(01-12)", "cells_in_the_ending": 1, "outer_planes_before_relaxing": "N, CdC at 0.5 Å, N at 1.0 Å, N at 2.8 Å", "on_the_relaxed_bare_face": "each element's outermost atom lies at a depth of 0.0 Å for N, 0.5 Å for C and 0.6 Å for Cd", "note": "The lattice lengths are the unstrained crystal's, and the bare levels the strained film's.", "hse06_gap_eV": 3.6, "r2scan_rvv10_gap_without_spin_orbit_coupling_eV": 2.73, "spin_orbit_coupling_included": true, "bare_ionisation_energy_eV": 5.98, "bare_electron_affinity_eV": 2.38}, "fit": "6 cells of CdCN₂(01-12) on 5 of Ca₄As₂O(001), with [2-1-10] along [2-10], in 102.6 Å² and 273 atoms; the film is strained by −3.9% and −4.4% in the plane and +5.5% along its normal", "values": {"valence_offset_eV": -1.66, "conduction_offset_eV": 0.08, "work_of_separation_J_per_m2": 0.85, "shortest_distance_across_A": 2.38, "interface_dipole_eV": 0.42, "alignment": "between types I and II, as the two conduction edges are nearly level"}, "standard_errors": {}, "definitions": {"valence_offset_eV": "The film's valence edge less the substrate's.", "conduction_offset_eV": "The film's conduction edge less the substrate's.", "work_of_separation_J_per_m2": "The energy to part the interface into two relaxed slabs, with the film still strained.", "shortest_distance_across_A": "The shortest distance between an atom of the substrate and one of the film.", "interface_dipole_eV": "How far joining raises the film's levels against the substrate's, from where a common vacuum level puts them."}, "search": ["the learned potential PET-MAD, with D3's dispersion, relaxed 32 placings, and has a work of separation of 0.92 J/m² for this one", "Ca₄As₂O ends, before relaxing and in one cell of its face, in Ca, As at 0.5 Å, Ca₂O at 2.6 Å", "CdCN₂ ends, before relaxing and in one cell of its face, in N, CdC at 0.5 Å, N at 1.0 Å, N at 2.8 Å"], "other_endings": [], "bonding": "shortest distance across 2.38 Å (N–Ca, the film's atom first); contacts within 1.17 times their covalent radii and 0.7 Å of both atoms' shortest: N–Ca 5.8 per nm² at 2.38–2.54 Å, Cd–As 1.9 per nm² at 2.62–2.68 Å", "structure": {"cell_A": [[4.53, 9.061, 0.0], [-9.061, 4.53, 0.0], [0.0, 0.0, 56.0]], "symbols": "Ca As Ca Ca O As Ca Ca As Ca Ca O As Ca Ca As Ca Ca O As Ca Ca As Ca Ca O As Ca Ca As Ca Ca O As Ca Ca As Ca Ca O As Ca Ca As Ca Ca O As Ca Ca As Ca Ca O As Ca Ca As Ca Ca O As Ca Ca As Ca Ca O As Ca Ca As Ca Ca O As Ca Ca As Ca Ca O As Ca Ca As Ca Ca O As Ca Ca As Ca Ca O As Ca Ca As Ca Ca O As Ca N Cd C N N Cd C N N Cd C N N Cd C N N Cd C N N Cd C N N Cd C N N Cd C N N Cd C N N Cd C N N Cd C N N Cd C N N Cd C N N Cd C N N Cd C N N Cd C N N Cd C N N Cd C N N Cd C N N Cd C N N Cd C N N Cd C N N Cd C N N Cd C N N Cd C N N Cd C N N Cd C N N Cd C N N Cd C N N Cd C N N Cd C N N Cd C N N Cd C N N Cd C N N Cd C N N Cd C N N Cd C N N Cd C N N Cd C N N Cd C N N Cd C N N Cd C N", "substrate_atoms": 105, "positions_from_the_learned_potential_A": [[-4.53, 4.53, 7.09], [-2.27, 6.79, 7.49], [-2.27, 4.53, 9.61], [-4.53, 6.8, 9.61], [-4.53, 4.53, 9.56], [-2.27, 6.8, 11.71], [-4.53, 4.53, 12.24], [-2.27, 6.8, 14.65], [-4.53, 4.53, 15.18], [-4.53, 6.8, 17.28], [-2.27, 4.53, 17.28], [-2.27, 6.8, 17.28], [-0.0, 9.06, 19.39], [-2.27, 6.8, 19.92], [-4.53, 4.53, 22.33], [-2.27, 6.8, 22.86], [-2.29, 4.52, 25.0], [-4.53, 6.77, 25.07], [-4.54, 4.55, 24.74], [-2.16, 6.81, 27.04], [0.1, 9.02, 27.5], [-4.53, 9.06, 7.09], [-2.27, 11.32, 7.49], [-2.27, 9.06, 9.61], [-4.53, 11.33, 9.61], [-4.53, 9.06, 9.56], [-2.27, 11.33, 11.71], [-4.53, 9.06, 12.24], [-2.27, 11.33, 14.65], [-4.53, 9.06, 15.18], [-4.53, 11.33, 17.28], [-2.27, 9.06, 17.28], [-2.27, 11.33, 17.28], [-4.53, 4.53, 19.39], [-2.27, 11.33, 19.92], [-4.53, 9.06, 22.33], [-2.27, 11.33, 22.86], [-2.26, 9.08, 24.96], [-4.52, 11.33, 24.91], [-4.53, 9.04, 24.97], [-2.29, 11.33, 27.03], [-4.65, 4.33, 27.96], [0.0, 0.0, 7.09], [-6.8, 6.79, 7.49], [-6.8, 4.53, 9.61], [-0.0, 2.27, 9.61], [4.53, 9.06, 9.56], [-6.8, 6.8, 11.71], [-9.06, 4.53, 12.24], [-6.8, 6.8, 14.65], [-9.06, 4.53, 15.18], [0.0, 2.27, 17.28], [-6.8, 4.53, 17.28], [-6.8, 6.8, 17.28], [-4.53, 9.06, 19.39], [-6.8, 6.8, 19.92], [-9.06, 4.53, 22.33], [-6.8, 6.8, 22.86], [-6.79, 4.5, 24.99], [-0.03, 2.26, 24.94], [4.52, 9.07, 24.91], [-6.83, 6.67, 27.18], [-4.48, 9.35, 27.59], [0.0, 4.53, 7.09], [2.26, 6.79, 7.49], [2.26, 4.53, 9.61], [-0.0, 6.8, 9.61], [-0.0, 4.53, 9.56], [2.27, 6.8, 11.71], [0.0, 4.53, 12.24], [2.27, 6.8, 14.65], [0.0, 4.53, 15.18], [0.0, 6.8, 17.28], [-6.8, 9.06, 17.28], [2.27, 6.8, 17.28], [4.53, 9.06, 19.39], [2.27, 6.8, 19.92], [0.0, 4.53, 22.33], [2.27, 6.8, 22.86], [-6.78, 9.06, 24.96], [0.03, 6.79, 24.93], [0.01, 4.52, 24.98], [2.29, 6.78, 27.02], [4.35, 9.07, 27.52], [0.0, 9.06, 7.09], [-2.27, 2.26, 7.49], [2.26, 9.06, 9.61], [-0.0, 11.33, 9.61], [-0.0, 9.06, 9.56], [-2.27, 2.27, 11.71], [0.0, 9.06, 12.24], [-2.27, 2.27, 14.65], [0.0, 9.06, 15.18], [-4.53, 2.27, 17.28], [2.27, 9.06, 17.28], [-2.27, 2.27, 17.28], [-0.0, 4.53, 19.39], [-2.27, 2.27, 19.92], [0.0, 9.06, 22.33], [-2.27, 2.27, 22.86], [2.26, 9.08, 24.91], [-4.54, 2.29, 24.98], [0.01, 9.06, 24.91], [-2.31, 2.34, 27.09], [0.08, 4.48, 27.52], [-5.79, 3.45, 48.91], [-6.24, 5.56, 48.29], [-4.81, 2.95, 48.39], [-8.34, 4.72, 47.86], [-2.93, 11.45, 45.97], [-8.02, 4.56, 45.44], [-4.99, 4.93, 45.38], [-4.03, 4.44, 44.8], [-7.55, 4.36, 43.1], [-3.61, 4.22, 42.47], [-6.64, 3.84, 42.48], [-5.73, 3.31, 41.85], [-0.26, 10.16, 40.13], [-5.38, 3.21, 39.5], [-6.9, 5.86, 39.5], [-5.99, 5.33, 38.87], [-5.05, 3.11, 37.15], [-5.65, 5.23, 36.52], [-4.14, 2.59, 36.52], [-7.76, 4.33, 35.9], [-2.2, 11.07, 34.1], [-7.37, 4.22, 33.52], [-4.34, 4.52, 33.59], [-3.36, 4.02, 33.05], [-7.13, 4.02, 30.93], [-3.1, 3.83, 30.82], [-6.12, 3.5, 30.49], [-5.08, 3.0, 30.03], [-1.26, 1.18, 48.91], [-1.71, 3.29, 48.29], [-0.28, 0.69, 48.39], [-3.81, 2.45, 47.86], [1.6, 9.18, 45.97], [-3.49, 2.29, 45.44], [-0.46, 2.66, 45.38], [0.5, 2.18, 44.8], [-3.02, 2.1, 43.1], [0.92, 1.95, 42.47], [-2.11, 1.57, 42.48], [-1.2, 1.04, 41.85], [-4.79, 12.42, 40.13], [-0.85, 0.95, 39.5], [-2.37, 3.59, 39.5], [-1.46, 3.06, 38.87], [-0.52, 0.85, 37.15], [-1.12, 2.97, 36.52], [-8.67, 4.85, 36.52], [-3.23, 2.06, 35.9], [2.34, 8.73, 34.12], [-2.72, 1.87, 33.58], [0.21, 2.31, 33.54], [-7.93, 6.33, 32.93], [-2.34, 1.71, 31.13], [-7.54, 6.25, 29.85], [-1.46, 1.2, 30.46], [-0.57, 0.64, 29.79], [-2.77, 9.49, 48.91], [-3.22, 11.6, 48.29], [-1.79, 8.99, 48.39], [-5.32, 10.76, 47.86], [-4.44, 8.43, 45.97], [-5.0, 10.6, 45.44], [-1.97, 10.97, 45.38], [-1.01, 10.49, 44.8], [-4.53, 10.4, 43.1], [-0.59, 10.26, 42.47], [-3.62, 9.88, 42.48], [-2.71, 9.35, 41.85], [-1.77, 7.14, 40.13], [-2.36, 9.25, 39.5], [-3.88, 11.9, 39.5], [-2.97, 11.37, 38.87], [-2.03, 9.16, 37.15], [-2.63, 11.27, 36.52], [-1.12, 8.63, 36.52], [-4.74, 10.37, 35.9], [-3.79, 8.02, 34.09], [-4.31, 10.16, 33.7], [-1.24, 10.56, 33.56], [-0.25, 10.07, 33.01], [-4.53, 10.1, 29.91], [-0.42, 10.0, 30.79], [-3.49, 9.54, 30.3], [-2.49, 8.97, 30.65], [1.76, 7.22, 48.91], [1.31, 9.33, 48.29], [2.74, 6.73, 48.39], [-0.79, 8.49, 47.86], [0.09, 6.16, 45.97], [-0.47, 8.33, 45.44], [2.56, 8.7, 45.38], [3.52, 8.22, 44.8], [0.0, 8.14, 43.1], [3.94, 7.99, 42.47], [0.91, 7.61, 42.48], [1.82, 7.08, 41.85], [-6.3, 9.4, 40.13], [2.17, 6.99, 39.5], [0.65, 9.63, 39.5], [1.56, 9.1, 38.87], [2.5, 6.89, 37.15], [1.9, 9.01, 36.52], [-5.65, 10.89, 36.52], [-0.21, 8.1, 35.9], [0.82, 5.77, 34.16], [0.22, 7.93, 33.66], [3.29, 8.22, 33.54], [-4.8, 12.25, 32.97], [0.23, 8.22, 29.7], [-4.81, 12.2, 30.69], [1.14, 7.62, 30.3], [2.0, 7.04, 30.92], [-4.28, 6.47, 48.91], [-4.73, 8.58, 48.29], [-3.3, 5.97, 48.39], [-6.83, 7.74, 47.86], [-5.95, 5.41, 45.97], [-6.51, 7.58, 45.44], [-3.48, 7.95, 45.38], [-2.52, 7.46, 44.8], [-6.04, 7.38, 43.1], [-2.1, 7.24, 42.47], [-5.13, 6.86, 42.48], [-4.22, 6.33, 41.85], [-3.28, 4.12, 40.13], [-3.87, 6.23, 39.5], [-5.39, 8.88, 39.5], [-4.48, 8.35, 38.87], [-3.54, 6.14, 37.15], [-4.14, 8.25, 36.52], [-2.63, 5.61, 36.52], [-6.25, 7.35, 35.9], [-5.31, 5.01, 34.15], [-5.85, 7.15, 33.48], [-2.76, 7.57, 33.58], [-1.76, 7.11, 33.06], [-5.68, 7.1, 31.03], [-1.91, 6.96, 29.66], [-4.82, 6.44, 30.46], [-3.99, 5.75, 29.88], [0.25, 4.2, 48.91], [-0.2, 6.31, 48.29], [1.23, 3.71, 48.39], [-2.3, 5.47, 47.86], [-1.42, 3.14, 45.97], [-1.98, 5.31, 45.44], [1.05, 5.68, 45.38], [2.01, 5.2, 44.8], [-1.51, 5.12, 43.1], [2.43, 4.97, 42.47], [-0.6, 4.59, 42.48], [0.31, 4.06, 41.85], [-7.81, 6.38, 40.13], [0.66, 3.97, 39.5], [-0.86, 6.61, 39.5], [0.05, 6.08, 38.87], [0.99, 3.87, 37.15], [0.39, 5.99, 36.52], [-7.16, 7.87, 36.52], [-1.72, 5.08, 35.9], [-0.74, 2.83, 34.13], [-1.32, 4.97, 33.58], [1.77, 5.3, 33.58], [-6.33, 9.34, 32.99], [-1.21, 5.09, 30.94], [-6.48, 9.33, 30.72], [-0.26, 4.51, 30.41], [0.69, 3.98, 29.84]], "relaxed_positions_A": [[-4.53, 4.53, 7.09], [-2.27, 6.79, 7.49], [-2.27, 4.53, 9.61], [-4.53, 6.8, 9.61], [-4.53, 4.53, 9.56], [-2.27, 6.8, 11.71], [-4.53, 4.53, 12.24], [-2.27, 6.8, 14.65], [-4.53, 4.53, 15.18], [-4.53, 6.8, 17.28], [-2.27, 4.53, 17.28], [-2.27, 6.8, 17.28], [0.0, 9.06, 19.39], [-2.27, 6.8, 19.92], [-4.53, 4.53, 22.33], [-2.27, 6.8, 22.86], [-2.29, 4.51, 25.0], [-4.52, 6.78, 25.04], [-4.54, 4.54, 24.79], [-2.18, 6.82, 27.03], [0.11, 9.01, 27.48], [-4.53, 9.06, 7.09], [-2.27, 11.32, 7.49], [-2.27, 9.06, 9.61], [-4.53, 11.33, 9.61], [-4.53, 9.06, 9.56], [-2.27, 11.33, 11.71], [-4.53, 9.06, 12.24], [-2.27, 11.33, 14.65], [-4.53, 9.06, 15.18], [-4.53, 11.33, 17.28], [-2.27, 9.06, 17.28], [-2.27, 11.33, 17.28], [-4.53, 4.53, 19.39], [-2.27, 11.33, 19.92], [-4.53, 9.06, 22.33], [-2.27, 11.33, 22.86], [-2.26, 9.09, 24.95], [-4.53, 11.33, 24.91], [-4.53, 9.05, 25.0], [-2.29, 11.34, 27.02], [-4.66, 4.33, 27.88], [0.0, 0.0, 7.09], [-6.8, 6.79, 7.49], [-6.8, 4.53, 9.61], [-0.0, 2.27, 9.61], [4.53, 9.06, 9.56], [-6.8, 6.8, 11.71], [-9.06, 4.53, 12.24], [-6.8, 6.8, 14.65], [-9.06, 4.53, 15.18], [0.0, 2.27, 17.28], [-6.8, 4.53, 17.28], [-6.8, 6.8, 17.28], [-4.53, 9.06, 19.39], [-6.8, 6.8, 19.92], [-9.06, 4.53, 22.33], [-6.8, 6.8, 22.86], [-6.79, 4.5, 24.97], [-0.02, 2.27, 24.94], [4.51, 9.07, 24.94], [-6.8, 6.7, 27.15], [-4.48, 9.34, 27.56], [0.0, 4.53, 7.09], [2.26, 6.79, 7.49], [2.26, 4.53, 9.61], [-0.0, 6.8, 9.61], [-0.0, 4.53, 9.56], [2.27, 6.8, 11.71], [0.0, 4.53, 12.24], [2.27, 6.8, 14.65], [0.0, 4.53, 15.18], [0.0, 6.8, 17.28], [-6.8, 9.06, 17.28], [2.27, 6.8, 17.28], [4.53, 9.06, 19.39], [2.27, 6.8, 19.92], [0.0, 4.53, 22.33], [2.27, 6.8, 22.86], [-6.78, 9.07, 24.95], [0.02, 6.79, 24.92], [0.01, 4.52, 25.0], [2.29, 6.78, 27.01], [4.34, 9.06, 27.49], [0.0, 9.06, 7.09], [-2.27, 2.26, 7.49], [2.26, 9.06, 9.61], [-0.0, 11.33, 9.61], [-0.0, 9.06, 9.56], [-2.27, 2.27, 11.71], [0.0, 9.06, 12.24], [-2.27, 2.27, 14.65], [0.0, 9.06, 15.18], [-4.53, 2.27, 17.28], [2.27, 9.06, 17.28], [-2.27, 2.27, 17.28], [0.0, 4.53, 19.39], [-2.27, 2.27, 19.92], [0.0, 9.06, 22.33], [-2.27, 2.27, 22.86], [2.26, 9.07, 24.89], [-4.54, 2.29, 24.97], [0.01, 9.07, 24.93], [-2.31, 2.33, 27.1], [0.08, 4.51, 27.51], [-5.84, 3.45, 48.86], [-6.29, 5.56, 48.24], [-4.86, 2.96, 48.34], [-8.38, 4.72, 47.81], [-2.97, 11.45, 45.92], [-8.06, 4.56, 45.4], [-5.03, 4.93, 45.33], [-4.07, 4.45, 44.75], [-7.59, 4.37, 43.06], [-3.65, 4.22, 42.43], [-6.68, 3.84, 42.43], [-5.77, 3.31, 41.8], [-0.3, 10.16, 40.08], [-5.43, 3.22, 39.45], [-6.94, 5.86, 39.45], [-6.03, 5.33, 38.82], [-5.09, 3.12, 37.1], [-5.69, 5.24, 36.48], [-4.18, 2.59, 36.48], [-7.81, 4.33, 35.85], [-2.2, 11.0, 34.11], [-7.35, 4.18, 33.43], [-4.35, 4.49, 33.55], [-3.39, 4.01, 32.96], [-7.13, 3.89, 31.08], [-3.07, 3.8, 30.69], [-6.12, 3.45, 30.56], [-5.09, 3.01, 30.01], [-1.31, 1.18, 48.86], [-1.76, 3.3, 48.24], [-0.32, 0.69, 48.34], [-3.85, 2.46, 47.81], [1.56, 9.19, 45.92], [-3.53, 2.29, 45.4], [-0.5, 2.67, 45.33], [0.46, 2.18, 44.75], [-3.06, 2.1, 43.06], [0.88, 1.95, 42.43], [-2.15, 1.58, 42.43], [-1.24, 1.05, 41.8], [-4.83, 12.43, 40.08], [-0.9, 0.95, 39.45], [-2.41, 3.6, 39.45], [-1.5, 3.07, 38.82], [-0.56, 0.85, 37.1], [-1.16, 2.97, 36.48], [-8.71, 4.86, 36.48], [-3.28, 2.07, 35.85], [2.33, 8.72, 34.13], [-2.72, 1.85, 33.51], [0.19, 2.29, 33.55], [-7.95, 6.31, 32.94], [-2.3, 1.7, 31.15], [-7.55, 6.32, 29.7], [-1.41, 1.2, 30.48], [-0.52, 0.66, 29.81], [-2.82, 9.49, 48.86], [-3.27, 11.6, 48.24], [-1.84, 9.0, 48.34], [-5.36, 10.76, 47.81], [-4.48, 8.43, 45.92], [-5.04, 10.6, 45.4], [-2.01, 10.97, 45.33], [-1.05, 10.49, 44.75], [-4.57, 10.41, 43.06], [-0.63, 10.26, 42.43], [-3.66, 9.88, 42.43], [-2.75, 9.35, 41.8], [-1.81, 7.14, 40.08], [-2.41, 9.26, 39.45], [-3.92, 11.9, 39.45], [-3.01, 11.37, 38.82], [-2.07, 9.16, 37.1], [-2.67, 11.28, 36.48], [-1.16, 8.63, 36.48], [-4.79, 10.37, 35.85], [-3.81, 8.0, 34.1], [-4.3, 10.13, 33.63], [-1.24, 10.52, 33.54], [-0.26, 10.05, 32.95], [-4.51, 10.06, 29.92], [-0.42, 10.0, 30.7], [-3.48, 9.5, 30.37], [-2.48, 8.95, 30.76], [1.71, 7.22, 48.86], [1.26, 9.34, 48.24], [2.7, 6.73, 48.34], [-0.83, 8.5, 47.81], [0.05, 6.17, 45.92], [-0.51, 8.33, 45.4], [2.52, 8.71, 45.33], [3.48, 8.22, 44.75], [-0.04, 8.14, 43.06], [3.9, 8.0, 42.43], [0.87, 7.62, 42.43], [1.78, 7.09, 41.8], [-6.34, 9.41, 40.08], [2.12, 6.99, 39.45], [0.61, 9.64, 39.45], [1.52, 9.11, 38.82], [2.46, 6.89, 37.1], [1.86, 9.01, 36.48], [-5.69, 10.9, 36.48], [-0.26, 8.11, 35.85], [0.8, 5.75, 34.15], [0.25, 7.9, 33.57], [3.28, 8.2, 33.55], [-4.82, 12.22, 32.97], [0.23, 8.18, 29.7], [-4.79, 12.18, 30.65], [1.14, 7.61, 30.33], [2.0, 7.06, 30.99], [-4.33, 6.47, 48.86], [-4.78, 8.58, 48.24], [-3.35, 5.98, 48.34], [-6.87, 7.74, 47.81], [-5.99, 5.41, 45.92], [-6.55, 7.58, 45.4], [-3.52, 7.95, 45.33], [-2.56, 7.47, 44.75], [-6.08, 7.39, 43.06], [-2.14, 7.24, 42.43], [-5.17, 6.86, 42.43], [-4.26, 6.33, 41.8], [-3.32, 4.12, 40.08], [-3.92, 6.24, 39.45], [-5.43, 8.88, 39.45], [-4.52, 8.35, 38.82], [-3.58, 6.14, 37.1], [-4.18, 8.26, 36.48], [-2.67, 5.61, 36.48], [-6.3, 7.35, 35.85], [-5.31, 4.98, 34.14], [-5.86, 7.12, 33.4], [-2.77, 7.55, 33.6], [-1.77, 7.1, 33.09], [-5.72, 7.06, 31.03], [-1.93, 6.96, 29.63], [-4.83, 6.41, 30.47], [-3.98, 5.76, 29.87], [0.2, 4.2, 48.86], [-0.25, 6.32, 48.24], [1.19, 3.71, 48.34], [-2.34, 5.48, 47.81], [-1.46, 3.15, 45.92], [-2.02, 5.31, 45.4], [1.01, 5.69, 45.33], [1.97, 5.2, 44.75], [-1.55, 5.12, 43.06], [2.39, 4.97, 42.43], [-0.64, 4.6, 42.43], [0.27, 4.07, 41.8], [-7.85, 6.39, 40.08], [0.61, 3.97, 39.45], [-0.9, 6.62, 39.45], [0.01, 6.09, 38.82], [0.95, 3.87, 37.1], [0.35, 5.99, 36.48], [-7.2, 7.88, 36.48], [-1.77, 5.09, 35.85], [-0.77, 2.82, 34.13], [-1.33, 4.94, 33.49], [1.76, 5.27, 33.57], [-6.35, 9.32, 32.97], [-1.19, 5.08, 31.0], [-6.46, 9.34, 30.68], [-0.25, 4.53, 30.45], [0.7, 4.02, 29.85]], "largest_force_eV_per_A": 0.189}, "notes_on_the_results": {"warnings": ["The joined cell has rearranged, moving an atom of N in CdCN₂ by 1.5 Å, and another search could end elsewhere."]}, "run_times": ["structure search with the learned potential PET-MAD and D3 (273 atoms): 1,184 s on 16 vCPUs (AMD EPYC).", "r²SCAN+rVV10 potentials and edges of a bulk crystal in our DFT code, 2 runs (4 to 7 atoms): 4 to 5 s each on 16 vCPUs (AMD EPYC).", "HSE06 band edges of a bulk crystal in our DFT code, 2 runs (4 to 7 atoms): 6 to 9 s each on 16 vCPUs (AMD EPYC).", "r²SCAN+rVV10 relaxation of a slab in our DFT code, 3 runs (105 to 273 atoms): 155 to 3,560 s each on 16 vCPUs (Intel Xeon).", "r²SCAN+rVV10 single point of a slab in our DFT code, 3 runs (105 to 273 atoms): 82 to 685 s each on 16 vCPUs (Intel Xeon)."]}